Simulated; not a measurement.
{"series": "The ideal strength of B20 crystals in shear on (0 0 1) along [1 0 0]", "what_changes": "the crystal", "about": "These values are gathered from the members' own records, and the series may have further members that aren't given here. A pair of members is compared in the methods that have both. The methods disagree on it if two put it in opposite orders, each by more than any stated margin, and it's otherwise too close to tell if one is within that margin. Signs are counted likewise. A percentage is null where the mean size is within the margin. Agreement between methods doesn't show that they're right.", "quantities": [{"quantity": "the peak stress, in GPa", "methods_and_checks": ["The ideal strength is the first peak of the true stress against the engineering strain, along a path that keeps the cell's periodicity and the symmetry that the load leaves. It is an upper bound for a crystal with no defects, and real ones usually fail far below it. Each functional followed its own path in VASP 6.6.1 (a patched build). On the cases calculated so far, the main method missed its check against published measurements, most of them taken from abstracts or at second hand: a crystal's lowest limit in shear differed from the stress at an indenter's first pop-in by 38% (1.9 GPa) at the median of 22 crystals, and was the higher in 12, and the order was right in 83% of the pairs whose measurements differ by over 30%."], "members": [{"member": "B20 CoSi", "r2SCAN": 18.8, "PBEsol": 18.0, "RPBE": 16.0}, {"member": "B20 RhSi", "r2SCAN": 12.7, "PBEsol": 12.3, "RPBE": 10.8}], "agreement": {"margin": 0.2, "all methods": {"on_each_member's_sign": {"agree": 2, "disagree": 0}, "on_each_pair's_order": {"agree": 1, "disagree": 0}}, "PBEsol against r2SCAN": {"on_each_member's_sign": {"agree": 2, "disagree": 0}, "on_each_pair's_order": {"agree": 1, "disagree": 0}, "mean_difference": -0.6, "mean_absolute_difference_as_percent_of_the_mean_size": 3.8, "mean_absolute_difference_in_changes_between_members_as_percent_of_their_mean_size": 6.6}, "RPBE against r2SCAN": {"on_each_member's_sign": {"agree": 2, "disagree": 0}, "on_each_pair's_order": {"agree": 1, "disagree": 0}, "mean_difference": -2.35, "mean_absolute_difference_as_percent_of_the_mean_size": 14.9, "mean_absolute_difference_in_changes_between_members_as_percent_of_their_mean_size": 14.8}}}, {"quantity": "the strain at the peak, in per cent", "methods_and_checks": ["The ideal strength is the first peak of the true stress against the engineering strain, along a path that keeps the cell's periodicity and the symmetry that the load leaves. It is an upper bound for a crystal with no defects, and real ones usually fail far below it. Each functional followed its own path in VASP 6.6.1 (a patched build). On the cases calculated so far, the main method missed its check against published measurements, most of them taken from abstracts or at second hand: a crystal's lowest limit in shear differed from the stress at an indenter's first pop-in by 38% (1.9 GPa) at the median of 22 crystals, and was the higher in 12, and the order was right in 83% of the pairs whose measurements differ by over 30%."], "members": [{"member": "B20 CoSi", "r2SCAN": 18.6, "PBEsol": 18.5, "RPBE": 18.5}, {"member": "B20 RhSi", "r2SCAN": 17.5, "PBEsol": 15.8, "RPBE": 15.8}], "agreement": {"margin": 2.0, "all methods": {"on_each_member's_sign": {"agree": 2, "disagree": 0}, "on_each_pair's_order": {"agree": 0, "disagree": 0, "too_close_to_tell": 1}}, "PBEsol against r2SCAN": {"on_each_member's_sign": {"agree": 2, "disagree": 0}, "on_each_pair's_order": {"agree": 0, "disagree": 0, "too_close_to_tell": 1}, "mean_difference": -0.9, "mean_absolute_difference_as_percent_of_the_mean_size": 5.0, "mean_absolute_difference_in_changes_between_members_as_percent_of_their_mean_size": null}, "RPBE against r2SCAN": {"on_each_member's_sign": {"agree": 2, "disagree": 0}, "on_each_pair's_order": {"agree": 0, "disagree": 0, "too_close_to_tell": 1}, "mean_difference": -0.9, "mean_absolute_difference_as_percent_of_the_mean_size": 5.0, "mean_absolute_difference_in_changes_between_members_as_percent_of_their_mean_size": null}}}]}